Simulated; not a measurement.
{"formula": "Mn3CuAl4", "space_group": "P4/mmm", "property": "magnetocrystalline anisotropy and orbital moments", "method": {"name": "r²SCAN with spin–orbit coupling, in the projected form, by second variation, summed by tetrahedra", "program": "dft", "known_error": "On 20 ferromagnetic metals in our tests, given their measured structures and orders, it had the measured easy direction for 16 and the anisotropy constant within a factor of two for 10, but another order can reverse its sign. r²SCAN has no unique form for spins that can tilt. On 60 random magnets with small cells, in the DFT code but with smearing, older PAW data and coarser k-meshes, the spin–orbit part in its multicollinear form, which we trust less, differed from the projected form's by a median of 21%, and had the other sign for 6. In the projected form, second variation came within 10% of self-consistent runs for 56 of the 58 of those that had both."}, "notes": ["The anisotropy is for 0 K, and includes the dipolar energy. We haven't tested the orbital moments against measurements.", "The remaining notes are on the crystal's structure and ground state.", "r²SCAN can give a metal moments that are too large, or that the real one lacks, and can choose the wrong order.", "r²SCAN's large moments on Mn made several metals' volumes over 5% too large in our tests."], "values": {"anisotropy_constant_MJ_per_m3": -0.016, "anisotropy_energy_meV_per_magnetic_atom": -0.0035, "easy_plane_at_right_angles_to": "c", "direction_is_clear_of_the_k_point_error": true, "orbital_moments_μB": {"spins along c": {"Mn1": 0.016, "Mn2": 0.017}, "spins along a": {"Mn1": 0.012, "Mn2": 0.013}}}, "structure": {"cell": {"a": 2.794, "c": 13.933}, "sites": [["Mn", "1a", 0, 0, 0], ["Mn", "2g", 0, 0, 0.2555], ["Cu", "1b", 0, 0, 0.5], ["Al", "2h", 0.5, 0.5, 0.1275], ["Al", "2h", 0.5, 0.5, 0.3813]], "relaxed_in": "r²SCAN", "starting_structure": "a guess, made by putting other elements into another crystal's structure, and relaxing or resizing it with learned potentials"}, "ground_state": {"method": "r²SCAN", "program": "dft", "energy_above_hull_meV_per_atom": 1, "magnetic_order": "antiferromagnetic"}, "notes_on_the_results": {"notes": ["In the calculated order, spins are parallel out to 2.79 Å, and opposed in all of the Mn1–Mn2 pairs at 3.56 Å and in none of the Mn1–Mn1 pairs at 3.95 Å. An element's sites are numbered as they come in the structure. The real crystal's pattern can be another.", "Spin–orbit coupling is added to the collinear state by second variation. In r²SCAN the spin moments within atomic spheres are Mn1 ±3.14, Mn2 ±3.12, Al2 ±0.06 μB.", "The spins lie in the plane at right angles to c. Along c they cost 0.0035 meV per magnetic atom more, so K = −0.0157 MJ/m³, to within about 0.0069 from the k-points and how they are summed.", "In meV per magnetic atom, the energy along a less that along c is made of +0.154 from spin–orbit coupling in second variation with smearing, −0.001 from removing the smearing and −0.157 from the dipolar fields between the atoms (without a sample's shape). Half the change in each element's spin–orbit energy is Mn +0.145, Cu +0.011, Al −0.002. That splits what two elements cause together equally between them, and would add up to the first part if second order were exact.", "Orbital moments are means over a site's atoms, projected on orthogonalised (Löwdin) atomic orbitals, in second variation, and positive where parallel to the atom's spin.", "The dipolar part is summed over the spin density of the run without spin–orbit coupling. It leaves out each atom's field on itself, taking an atom to be all the points that lie nearest to it. With touching spheres as the atoms, it would be −0.155 meV per magnetic atom, in place of −0.157.", "In its projected form, r²SCAN sees the spin density only along the direction that is being tested, so a tilt of the spins away from that direction has no exchange field.", "The finest k-mesh has 1,568 points. The directions' energies are summed on it by tetrahedra, which have no smearing but converge more slowly with the k-mesh. The density, the spin and orbital moments and the elements' shares have a Gaussian smearing of 0.1 eV. The PAW data and the cutoff, of 528 eV, are the defaults of the DFT code."]}, "run_times": {"this_property": ["r²SCAN single point (16 atoms, 196 k-points, spin-polarised): 30 s on 4 vCPUs (Intel Xeon).", "NumPy and SciPy, dipolar sum over the spin density: 12 s on 4 vCPUs (Intel Xeon).", "r²SCAN single point with force-theorem magnetic anisotropy, continued from the converged state, 2 runs (16 atoms, 196 k-points, spin-polarised): 98 s and 4.5 min (1,568-point k-mesh for the non-self-consistent bands) on 4 vCPUs (Intel Xeon).", "Together these used 28 vCPU-minutes."]}}